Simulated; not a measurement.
{"series": "Reactions with Al(CH3)3 in the gas: exchange of ligands, by its Al–CH3, at a precursor's acac", "what_changes": "the precursor, which may be a fragment of one or the product of its earlier exchanges, and may never have been made", "about": "These values are gathered from the members' own records, and the series may have further members that aren't given here. A pair of members is compared in the methods that have both. The methods disagree on it if two put it in opposite orders, each by more than any stated margin, and it's otherwise too close to tell if one is within that margin. Signs are counted likewise. A percentage is null where the mean size is within the margin. Agreement between methods doesn't show that they're right.", "quantities": [{"quantity": "the reaction's enthalpy at 298 K, in kJ/mol", "methods_and_checks": ["Single points in def2-TZVPD in PySCF, on ωB97X-D3(BJ) structures (or in a few cases ωB97X-V's) that the learned potential OrbMol-v2 proposed, with harmonic thermal terms. Each is one reaction of free molecules in the gas, which was listed by rule, and the pair may react faster in another way. Against measurements on small molecules, ωB97M-V missed three of our five marks. Its reaction enthalpies are off by 7 kJ/mol on average (8%) in 27 cases with no transition metal, which passed, and by 20 (24%) in 14 with one, which missed. Its 16 rates of abstraction are off threefold on average, which passed. Its 12 other rates are off twentyfold, and their changes between like cases by 106%, which missed. The worst are its only two of transition metals: Ti(NMe2)4 with NH3 is ten million times too slow, for no known reason, and Fe(CO)4 with H2, which changes spin, 20,000 times too fast. Its 20 activation energies are off by 7 kJ/mol (42%), which missed. In that order CCSD(T), which lacks that Ti case, is off by 6%, 16%, elevenfold, eightfold and 21%. Four more cases have no calculated rate. Nearly all the rates are of silanes and germanes, and none is of Mo, W, Ru, Rh or Ir, nor of an exchange between centres, a silylation, an addition to an oxo or a transfer of O."], "members": [{"member": "Co(acac)2 + Al(CH3)3 → Co(acac)(CH3) + Al(acac)(CH3)2 (acac is acetylacetonate, C5H7O2) (Co(acac)2 as a quartet) (Co(acac)(CH3) as a quartet)", "ωB97M-V": -48.2, "PW6B95-D3(BJ)": -50.3, "PBE0-D3(BJ)": -47.8, "r²SCAN-D4": -52.8}, {"member": "Cu(P(CH3)3)(acac) + Al(CH3)3 → Cu(P(CH3)3)(CH3) + Al(acac)(CH3)2 (acac is acetylacetonate, C5H7O2)", "note": "Its own record has doubts.", "ωB97M-V": -114.2, "PW6B95-D3(BJ)": -115.8, "PBE0-D3(BJ)": -112.1, "r²SCAN-D4": -111.5}, {"member": "Cu(acac)2 + Al(CH3)3 → Cu(acac)(CH3) + Al(acac)(CH3)2 (acac is acetylacetonate, C5H7O2)", "note": "Its own record has doubts.", "ωB97M-V": -93.7, "PW6B95-D3(BJ)": -93.6, "PBE0-D3(BJ)": -91.2, "r²SCAN-D4": -93.4}, {"member": "Ir(acac)(CO)2 + Al(CH3)3 → Ir(CH3)(CO)2 + Al(acac)(CH3)2 (acac is acetylacetonate, C5H7O2)", "note": "Its own record has doubts.", "ωB97M-V": -27.3, "PW6B95-D3(BJ)": -29.2, "PBE0-D3(BJ)": -26.4, "r²SCAN-D4": -26.4}, {"member": "Ir(acac)(cod) + Al(CH3)3 → Ir(CH3)(cod) + Al(acac)(CH3)2 (acac is acetylacetonate, C5H7O2) (cod is 1,5-cyclooctadiene, C8H12)", "note": "Its own record has doubts.", "ωB97M-V": -38.8, "PW6B95-D3(BJ)": -46.8, "PBE0-D3(BJ)": -43.4, "r²SCAN-D4": -43.3}, {"member": "MoO2(acac)2 + Al(CH3)3 → MoO2(acac)(CH3) + Al(acac)(CH3)2 (acac is acetylacetonate, C5H7O2)", "note": "Its own record has doubts.", "ωB97M-V": -132.0, "PW6B95-D3(BJ)": -132.8, "PBE0-D3(BJ)": -132.7, "r²SCAN-D4": -125.5}, {"member": "Ni(acac)2 + Al(CH3)3 → Ni(acac)(CH3) + Al(acac)(CH3)2 (acac is acetylacetonate, C5H7O2) (Ni(acac)2 as a triplet) (Ni(acac)(CH3) as a triplet)", "note": "Its own record has doubts.", "ωB97M-V": -69.7, "PW6B95-D3(BJ)": -72.2, "PBE0-D3(BJ)": -69.1, "r²SCAN-D4": -71.5}, {"member": "Rh(C2H4)2(acac) + Al(CH3)3 → Rh(C2H4)2(CH3) + Al(acac)(CH3)2 (acac is acetylacetonate, C5H7O2)", "note": "Its own record has doubts.", "ωB97M-V": -83.7, "PW6B95-D3(BJ)": -91.1, "PBE0-D3(BJ)": -90.1, "r²SCAN-D4": -89.0}, {"member": "Rh(acac)(cod) + Al(CH3)3 → Rh(CH3)(cod) + Al(acac)(CH3)2 (acac is acetylacetonate, C5H7O2) (cod is 1,5-cyclooctadiene, C8H12)", "note": "Its own record has doubts.", "ωB97M-V": -52.1, "PW6B95-D3(BJ)": -59.4, "PBE0-D3(BJ)": -56.6, "r²SCAN-D4": -54.2}, {"member": "Ru(acac)2(CO)2 + Al(CH3)3 → Ru(acac)(CH3)(CO)2 + Al(acac)(CH3)2 (acac is acetylacetonate, C5H7O2)", "ωB97M-V": -131.3, "PW6B95-D3(BJ)": -146.7, "PBE0-D3(BJ)": -146.9, "r²SCAN-D4": -140.4}], "agreement": {"margin": 4.0, "all methods": {"on_each_member's_sign": {"agree": 10, "disagree": 0}, "on_each_pair's_order": {"agree": 41, "disagree": 0, "too_close_to_tell": 4}}, "PW6B95-D3(BJ) against ωB97M-V": {"on_each_member's_sign": {"agree": 10, "disagree": 0}, "on_each_pair's_order": {"agree": 41, "disagree": 0, "too_close_to_tell": 4}, "mean_difference": -4.69, "mean_absolute_difference_as_percent_of_the_mean_size": 6.0, "mean_absolute_difference_in_changes_between_members_as_percent_of_their_mean_size": 11.4}, "PBE0-D3(BJ) against ωB97M-V": {"on_each_member's_sign": {"agree": 10, "disagree": 0}, "on_each_pair's_order": {"agree": 42, "disagree": 0, "too_close_to_tell": 3}, "mean_difference": -2.53, "mean_absolute_difference_as_percent_of_the_mean_size": 4.8, "mean_absolute_difference_in_changes_between_members_as_percent_of_their_mean_size": 12.9}, "r²SCAN-D4 against ωB97M-V": {"on_each_member's_sign": {"agree": 10, "disagree": 0}, "on_each_pair's_order": {"agree": 43, "disagree": 0, "too_close_to_tell": 2}, "mean_difference": -1.7, "mean_absolute_difference_as_percent_of_the_mean_size": 4.8, "mean_absolute_difference_in_changes_between_members_as_percent_of_their_mean_size": 11.6}}}, {"quantity": "the enthalpy of the fastest path's highest saddle over the free reactants at 298 K, in kJ/mol", "methods_and_checks": ["Single points in def2-TZVPD in PySCF, on ωB97X-D3(BJ) structures (or in a few cases ωB97X-V's) that the learned potential OrbMol-v2 proposed, with harmonic thermal terms. Each is one reaction of free molecules in the gas, which was listed by rule, and the pair may react faster in another way. Against measurements on small molecules, ωB97M-V missed three of our five marks. Its reaction enthalpies are off by 7 kJ/mol on average (8%) in 27 cases with no transition metal, which passed, and by 20 (24%) in 14 with one, which missed. Its 16 rates of abstraction are off threefold on average, which passed. Its 12 other rates are off twentyfold, and their changes between like cases by 106%, which missed. The worst are its only two of transition metals: Ti(NMe2)4 with NH3 is ten million times too slow, for no known reason, and Fe(CO)4 with H2, which changes spin, 20,000 times too fast. Its 20 activation energies are off by 7 kJ/mol (42%), which missed. In that order CCSD(T), which lacks that Ti case, is off by 6%, 16%, elevenfold, eightfold and 21%. Four more cases have no calculated rate. Nearly all the rates are of silanes and germanes, and none is of Mo, W, Ru, Rh or Ir, nor of an exchange between centres, a silylation, an addition to an oxo or a transfer of O."], "members": [{"member": "Cu(P(CH3)3)(acac) + Al(CH3)3 → Cu(P(CH3)3)(CH3) + Al(acac)(CH3)2 (acac is acetylacetonate, C5H7O2)", "note": "Its own record has doubts.", "ωB97M-V": -38.4, "PW6B95-D3(BJ)": -43.1, "PBE0-D3(BJ)": -35.8, "r²SCAN-D4": -31.7}, {"member": "Cu(acac)2 + Al(CH3)3 → Cu(acac)(CH3) + Al(acac)(CH3)2 (acac is acetylacetonate, C5H7O2)", "note": "Its own record has doubts.", "ωB97M-V": -10.8, "PW6B95-D3(BJ)": -13.6, "PBE0-D3(BJ)": -1.5, "r²SCAN-D4": -5.4}, {"member": "Ir(acac)(CO)2 + Al(CH3)3 → Ir(CH3)(CO)2 + Al(acac)(CH3)2 (acac is acetylacetonate, C5H7O2)", "note": "Its own record has doubts.", "ωB97M-V": -15.5, "PW6B95-D3(BJ)": -9.5, "PBE0-D3(BJ)": -8.4, "r²SCAN-D4": -10.7}, {"member": "Ir(acac)(cod) + Al(CH3)3 → Ir(CH3)(cod) + Al(acac)(CH3)2 (acac is acetylacetonate, C5H7O2) (cod is 1,5-cyclooctadiene, C8H12)", "note": "Its own record has doubts.", "ωB97M-V": -58.2, "PW6B95-D3(BJ)": -53.0, "PBE0-D3(BJ)": -50.0, "r²SCAN-D4": -50.5}, {"member": "MoO2(acac)2 + Al(CH3)3 → MoO2(acac)(CH3) + Al(acac)(CH3)2 (acac is acetylacetonate, C5H7O2)", "note": "Its own record has doubts.", "ωB97M-V": -18.8, "PW6B95-D3(BJ)": -24.6, "PBE0-D3(BJ)": -18.7, "r²SCAN-D4": -18.5}, {"member": "Ni(acac)2 + Al(CH3)3 → Ni(acac)(CH3) + Al(acac)(CH3)2 (acac is acetylacetonate, C5H7O2) (Ni(acac)2 as a triplet) (Ni(acac)(CH3) as a triplet)", "note": "Its own record has doubts.", "ωB97M-V": -56.9, "PW6B95-D3(BJ)": -57.7, "PBE0-D3(BJ)": -44.3, "r²SCAN-D4": -56.5}, {"member": "Rh(C2H4)2(acac) + Al(CH3)3 → Rh(C2H4)2(CH3) + Al(acac)(CH3)2 (acac is acetylacetonate, C5H7O2)", "note": "Its own record has doubts.", "ωB97M-V": -73.9, "PW6B95-D3(BJ)": -81.1, "PBE0-D3(BJ)": -70.0, "r²SCAN-D4": -73.4}, {"member": "Rh(acac)(cod) + Al(CH3)3 → Rh(CH3)(cod) + Al(acac)(CH3)2 (acac is acetylacetonate, C5H7O2) (cod is 1,5-cyclooctadiene, C8H12)", "note": "Its own record has doubts.", "ωB97M-V": -83.3, "PW6B95-D3(BJ)": -91.2, "PBE0-D3(BJ)": -79.6, "r²SCAN-D4": -81.1}, {"member": "Ru(acac)2(CO)2 + Al(CH3)3 → Ru(acac)(CH3)(CO)2 + Al(acac)(CH3)2 (acac is acetylacetonate, C5H7O2)", "ωB97M-V": 12.6, "PW6B95-D3(BJ)": 6.7, "PBE0-D3(BJ)": 18.4, "r²SCAN-D4": 22.6}], "agreement": {"margin": 4.0, "all methods": {"on_each_member's_sign": {"agree": 8, "disagree": 0, "too_close_to_tell": 1}, "on_each_pair's_order": {"agree": 33, "disagree": 2, "too_close_to_tell": 1}}, "PW6B95-D3(BJ) against ωB97M-V": {"on_each_member's_sign": {"agree": 9, "disagree": 0}, "on_each_pair's_order": {"agree": 33, "disagree": 1, "too_close_to_tell": 2}, "mean_difference": -2.66, "mean_absolute_difference_as_percent_of_the_mean_size": 12.6, "mean_absolute_difference_in_changes_between_members_as_percent_of_their_mean_size": 15.2}, "PBE0-D3(BJ) against ωB97M-V": {"on_each_member's_sign": {"agree": 8, "disagree": 0, "too_close_to_tell": 1}, "on_each_pair's_order": {"agree": 34, "disagree": 0, "too_close_to_tell": 2}, "mean_difference": 5.92, "mean_absolute_difference_as_percent_of_the_mean_size": 14.5, "mean_absolute_difference_in_changes_between_members_as_percent_of_their_mean_size": 11.8}, "r²SCAN-D4 against ωB97M-V": {"on_each_member's_sign": {"agree": 9, "disagree": 0}, "on_each_pair's_order": {"agree": 34, "disagree": 0, "too_close_to_tell": 2}, "mean_difference": 4.22, "mean_absolute_difference_as_percent_of_the_mean_size": 10.3, "mean_absolute_difference_in_changes_between_members_as_percent_of_their_mean_size": 11.0}}}]}